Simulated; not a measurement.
{"series": "Wet etching by HO₂⁻, as an oxidant, with no further water molecules: Si(SiH₃)–SiH₃, with H or OH on the centre", "what_changes": "the number of OH groups on the centre", "about": "These values are gathered from the members' own records, and the series may have further members that aren't given here. A pair of members is compared in the methods that have both. The methods disagree on it if two put it in opposite orders, each by more than any stated margin, and it's otherwise too close to tell if one is within that margin. Signs are counted likewise. A percentage is null where the mean size is within the margin. Agreement between methods doesn't show that they're right.", "quantities": [{"quantity": "the free-energy barrier at 25 °C, in kJ/mol, as the largest rise from the separate reactants, their complex or an intermediate", "methods_and_checks": ["Each cluster is a free molecule, whose name gives the bond that breaks after a dash, or as atoms 1 and 2 of its SMILES, and one step's rate isn't a film's etch rate. The functionals' values are def2-TZVPD single points by PySCF 2.15.1, in SMD water unless another continuum is named, on B3LYP-D4's structures, which a learned potential proposed, and with B3LYP-D4's vibrations. Any CCSD(T) is Psi4 1.11's DLPNO, with MP2's correction to the basis limit and ωB97M-V's solvation. The separate reactants are the cluster alone, and the etchant with its waters, each at 1 mol/L but for water, which is pure. Every method's barrier is along the path whose top is the lowest found by ωB97M-V, though it may start from a minimum beside that path, and every method's highest free energy is on that same path, which needn't be the lowest by the other methods. These calculations missed their check against measurements. ωB97M-V's barriers are 13 kJ/mol (17%) off on average for molecules in water, and order 49 of 53 clearly different pairs rightly, but its differences are about as far off as the measured ones are large. Against films' etch rates it's 27 kJ/mol (30%) off for Si, Ge and their compounds, and 44 (54%) too low for metals' oxides. It orders only 24 of 35 clear pairs of films rightly, and wrongly makes nitride faster than silica in dilute HF, and Ge slower than Si in H₂O₂.", "The continuum alone hydrates a small ion too weakly, so with few waters the separate reactants lie too high, by tens of kJ/mol where there are none, and the levels above them are too low. The barrier can still be much higher, with so little water to carry a proton or hydrate the group that leaves.", "In our oxidations by peroxides, ωB97M-V is on average 14 kJ/mol (about 12% of the barrier) above CCSD(T) at 100 highest saddles whose O–O is over 1.7 Å, by up to 49, but on average level with it at 292 shorter ones. So a barrier with a long O–O is probably too high, and its choice between two mechanisms with unlike O–O lengths is unreliable.", "The products' complex is the lowest oxidised form that was found, which may lie further steps beyond the last saddle."], "members": [{"member": "SiH₂(SiH₃)–SiH₃", "note": "Oxidation in several steps.", "ωB97M-V": 30.4, "PBE0-D3(BJ)": 33.6, "LC-ωPBE-D3(BJ)": 45.4, "CCSD(T)": 31.4}, {"member": "Si(SiH₃)(OH)₂–SiH₃", "note": "Oxidation in several steps.", "ωB97M-V": 24.9, "PBE0-D3(BJ)": 34.2, "r²SCAN-D4": 31.3, "LC-ωPBE-D3(BJ)": 30.4, "CCSD(T)": 30.3, "ωB97M-V in C-PCM": 23.6}]}, {"quantity": "the path's highest free energy above the separate reactants at 25 °C, in kJ/mol", "methods_and_checks": ["Each cluster is a free molecule, whose name gives the bond that breaks after a dash, or as atoms 1 and 2 of its SMILES, and one step's rate isn't a film's etch rate. The functionals' values are def2-TZVPD single points by PySCF 2.15.1, in SMD water unless another continuum is named, on B3LYP-D4's structures, which a learned potential proposed, and with B3LYP-D4's vibrations. Any CCSD(T) is Psi4 1.11's DLPNO, with MP2's correction to the basis limit and ωB97M-V's solvation. The separate reactants are the cluster alone, and the etchant with its waters, each at 1 mol/L but for water, which is pure. Every method's barrier is along the path whose top is the lowest found by ωB97M-V, though it may start from a minimum beside that path, and every method's highest free energy is on that same path, which needn't be the lowest by the other methods. These calculations missed their check against measurements. ωB97M-V's barriers are 13 kJ/mol (17%) off on average for molecules in water, and order 49 of 53 clearly different pairs rightly, but its differences are about as far off as the measured ones are large. Against films' etch rates it's 27 kJ/mol (30%) off for Si, Ge and their compounds, and 44 (54%) too low for metals' oxides. It orders only 24 of 35 clear pairs of films rightly, and wrongly makes nitride faster than silica in dilute HF, and Ge slower than Si in H₂O₂.", "The continuum alone hydrates a small ion too weakly, so with few waters the separate reactants lie too high, by tens of kJ/mol where there are none, and the levels above them are too low. The barrier can still be much higher, with so little water to carry a proton or hydrate the group that leaves.", "In our oxidations by peroxides, ωB97M-V is on average 14 kJ/mol (about 12% of the barrier) above CCSD(T) at 100 highest saddles whose O–O is over 1.7 Å, by up to 49, but on average level with it at 292 shorter ones. So a barrier with a long O–O is probably too high, and its choice between two mechanisms with unlike O–O lengths is unreliable.", "The products' complex is the lowest oxidised form that was found, which may lie further steps beyond the last saddle."], "members": [{"member": "SiH₂(SiH₃)–SiH₃", "ωB97M-V": 28.6, "PBE0-D3(BJ)": 31.1, "r²SCAN-D4": 25.7, "LC-ωPBE-D3(BJ)": 44.4, "CCSD(T)": 31.1, "ωB97M-V in C-PCM": 27.9}, {"member": "Si(SiH₃)(OH)₂–SiH₃", "ωB97M-V": -2.2, "PBE0-D3(BJ)": -0.2, "r²SCAN-D4": -9.6, "LC-ωPBE-D3(BJ)": 5.8, "CCSD(T)": 2.0, "ωB97M-V in C-PCM": -26.1}], "agreement": {"margin": 4.0, "all methods": {"on_each_member's_sign": {"agree": 1, "disagree": 1}, "on_each_pair's_order": {"agree": 1, "disagree": 0}}, "PBE0-D3(BJ) against ωB97M-V": {"on_each_member's_sign": {"agree": 1, "disagree": 0, "too_close_to_tell": 1}, "on_each_pair's_order": {"agree": 1, "disagree": 0}, "mean_difference": 2.25, "mean_absolute_difference_as_percent_of_the_mean_size": 14.6, "mean_absolute_difference_in_changes_between_members_as_percent_of_their_mean_size": 1.6}, "r²SCAN-D4 against ωB97M-V": {"on_each_member's_sign": {"agree": 1, "disagree": 0, "too_close_to_tell": 1}, "on_each_pair's_order": {"agree": 1, "disagree": 0}, "mean_difference": -5.15, "mean_absolute_difference_as_percent_of_the_mean_size": 33.4, "mean_absolute_difference_in_changes_between_members_as_percent_of_their_mean_size": 14.6}, "LC-ωPBE-D3(BJ) against ωB97M-V": {"on_each_member's_sign": {"agree": 1, "disagree": 0, "too_close_to_tell": 1}, "on_each_pair's_order": {"agree": 1, "disagree": 0}, "mean_difference": 11.9, "mean_absolute_difference_as_percent_of_the_mean_size": 77.3, "mean_absolute_difference_in_changes_between_members_as_percent_of_their_mean_size": 25.3}, "CCSD(T) against ωB97M-V": {"on_each_member's_sign": {"agree": 1, "disagree": 0, "too_close_to_tell": 1}, "on_each_pair's_order": {"agree": 1, "disagree": 0}, "mean_difference": 3.35, "mean_absolute_difference_as_percent_of_the_mean_size": 21.8, "mean_absolute_difference_in_changes_between_members_as_percent_of_their_mean_size": 5.5}, "ωB97M-V in C-PCM against ωB97M-V": {"on_each_member's_sign": {"agree": 1, "disagree": 0, "too_close_to_tell": 1}, "on_each_pair's_order": {"agree": 1, "disagree": 0}, "mean_difference": -12.3, "mean_absolute_difference_as_percent_of_the_mean_size": 79.9, "mean_absolute_difference_in_changes_between_members_as_percent_of_their_mean_size": 75.3}}}]}